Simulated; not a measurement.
{"reaction": "NbI5 + SiH(CH3)3 → NbHI4 + SiI(CH3)3", "what": "Exchange of ligands in the gas: I on Nb changes places with H on the Si of SiH(CH3)3.", "about": "One reaction of two uncharged molecules in the gas. The first is a precursor for atomic layer or chemical vapour deposition, a fragment of one or the product of its earlier exchanges, and the other a co-reactant, etchant, by-product or radical that it may meet. Such reactions run where doses overlap, and are only analogues of those on a surface. The reaction was listed by rule, so the same pair may react faster in another way, and its molecules may never have been made. Each is taken as a monomer, though some, such as BH3 and many of Al's, dimerise. Formulas show which atoms are joined, and no multiple bonds.", "method": {"program": "PySCF 2.15.1, in Gaussian basis sets with density fitting. Elements beyond Kr have scalar-relativistic core potentials, and lighter ones no relativity.", "search": "The learned potential OrbMol-v2 searched each molecule's shapes, conformers and spins. It sought the path from random guesses with the bonds half made, and by drawing the free molecules together, and followed each saddle down on both sides. Isomers of one complex are taken to interconvert freely.", "structures": "The lowest few forms of each molecule and the lowest path's saddles were relaxed in ωB97X-D3(BJ), in def2-TZVP with def2-SVP on C and H. So were that path's intermediates, and the reactants' complex and the deepest one where the potential binds them by over 34 kJ/mol, in one whole spin. That functional also gave the harmonic vibrations (by finite differences), the dipoles, the Mayer bond orders and the Hirshfeld charges, whose free atoms are spherical, spin-restricted Hartree–Fock ones.", "energies": "Single points on those structures in def2-TZVPD, with no counterpoise correction. ωB97M-V is the main method, and each molecule has the spin that is lowest in it. Open shells are unrestricted, and so is a singlet saddle, pair's complex or molecule with a partly filled d shell, where ωB97X-D3(BJ) finds that lower. Those states were tested for stability only in that functional, from which the others start. The d⁰ molecules of Cr, Ru and Os were tested too, unless a doubt says otherwise, but are taken as open shells only where all four functionals prefer that by 8 kJ/mol or more, since exact exchange favours it. Other singlet molecules are restricted and untested. r²SCAN has no exact exchange, and usually puts barriers too low. Spin–orbit coupling is left out, but for the levels of free O, OH and halogen atoms, which are from separate first-order PBE0 runs in our DFT code.", "CCSD(T)": "On restricted Hartree–Fock orbitals with a frozen core, in def2-TZVPP, plus MP2's change on going to def2-QZVPP. It isn't extrapolated to a complete basis. Transition metals' outer s and p shells, and the d shells of Ga to Br and In to I, are correlated in these valence bases with no counterpoise correction, which overbinds their saddles and complexes (by up to 26 kJ/mol, or 39%, in a few tests in MP2).", "thermal_terms": "Ideal gases at 1 bar, of rigid rotors with unscaled harmonic vibrations, each in one conformer. The entropy of modes under about 100 cm⁻¹ is damped by Grimme's formula. All the methods share these terms.", "rates": "Transition-state theory from the free reactants over each saddle, with Eckart's tunnelling. That is in series with their meeting, as hard spheres 5 Å across, and with the products' parting, by detailed balance with such a meeting (or for a single product, with its falling apart at kT/h). They're forward rates, in the limit of high pressure, with any complex in a steady state. An error of 10 kJ/mol changes one eightfold at 300 °C. The shared entropies' error can be tenfold too, and isn't in the spread."}, "known_errors": ["Against measurements on small molecules, ωB97M-V missed three of our five marks. Its reaction enthalpies are off by 7 kJ/mol on average (8%) in 27 cases with no transition metal, which passed, and by 20 (24%) in 14 with one, which missed. Its 16 rates of abstraction are off threefold on average, which passed. Its 12 other rates are off twentyfold, and their changes between like cases by 106%, which missed. The worst are its only two of transition metals: Ti(NMe2)4 with NH3 is ten million times too slow, for no known reason, and Fe(CO)4 with H2, which changes spin, 20,000 times too fast. Its 20 activation energies are off by 7 kJ/mol (42%), which missed. In that order CCSD(T), which lacks that Ti case, is off by 6%, 16%, elevenfold, eightfold and 21%. Four more cases have no calculated rate. Nearly all the rates are of silanes and germanes, and none is of Mo, W, Ru, Rh or Ir, nor of an exchange between centres, a silylation, an addition to an oxo or a transfer of O.", "In 47 random cases with a rate, most of them small, a separate search from other random starts gave one over ten times higher in 1 (2%), by 300,000 times, and over ten times lower in 2.", "DFT refines only the potential's lowest saddle for a stage, unless that fails. "], "molecules": {"NbI5": {"spin": "singlet", "reacting_bonds": ["Nb–I 2.60 Å, order 1.27"], "charges_e": ["Nb +0.46"], "dipole_D": 0.14, "symmetry_number": 6}, "SiH(CH3)3": {"spin": "singlet", "reacting_bonds": ["Si–H 1.49 Å, order 0.94"], "charges_e": ["Si +0.36"], "dipole_D": 0.64, "symmetry_number": 3}, "NbHI4": {"spin": "singlet", "reacting_bonds": ["Nb–H 1.69 Å, order 0.92"], "charges_e": ["Nb +0.45"], "dipole_D": 0.61, "symmetry_number": 2}, "SiI(CH3)3": {"spin": "singlet", "reacting_bonds": ["Si–I 2.45 Å, order 1.06"], "charges_e": ["Si +0.35"], "dipole_D": 2.63, "symmetry_number": 3}}, "reaction_enthalpy_at_298_K_kJ_mol": {"ωB97M-V": -31.9, "PW6B95-D3(BJ)": -6.3, "PBE0-D3(BJ)": -17.8, "r²SCAN-D4": -14.6, "CCSD(T)": -13.9, "range": "25.6 kJ/mol, 151% of their mean size", "signs": "agree"}, "of_which_zero_point_kJ_mol": 0.9, "reaction_entropy_at_298_K_J_mol_K": 9.0, "ωB97M-V_reaction_free_energy_at_1_bar_kJ_mol": {"100 °C": -35.6, "200 °C": -37.0, "300 °C": -38.6, "400 °C": -40.2}, "paths": [{"whole_spin": "singlet", "tries": 128, "path": "The lowest found. A lower one may exist.", "stages": [{"imaginary_mode_cm-1": "152i", "enthalpy_over_the_free_reactants_at_298_K_kJ_mol": {"ωB97M-V": 25.8, "PW6B95-D3(BJ)": 24.6, "PBE0-D3(BJ)": 20.9, "r²SCAN-D4": 41.2, "range": "20.3 kJ/mol, 72% of their mean size", "signs": "agree"}, "of_which_zero_point_kJ_mol": 3.1, "entropy_at_298_K_J_mol_K": -188.2, "parting": ["Nb–I 2.87 Å, order 0.77", "Si–H 1.80 Å, order 0.25"], "forming": ["Nb–H 1.74 Å, order 0.59", "Si–I 2.76 Å, order 0.59"], "other_bonds_between_the_two": ["Nb–Si 3.45 Å, order 0.16"], "charge_on_the_first_reactants_atoms_e": -0.06, "structure_Å": "Nb 0.00 0.00 0.00; I -0.99 -0.64 -2.62; I -2.28 1.22 0.55; I 0.89 0.46 2.41; I 2.44 0.23 -1.00; I -0.45 -2.55 0.28; C 0.18 3.51 -1.71; H 0.15 4.41 -2.35; H 1.21 3.35 -1.38; H -0.46 3.70 -0.83; Si -0.46 2.07 -2.73; H -0.10 1.32 -1.13; C -2.22 2.44 -3.18; H -2.90 2.22 -2.34; H -2.31 3.51 -3.42; H -2.55 1.84 -4.04; C 0.72 1.83 -4.14; H 1.02 2.82 -4.53; H 0.26 1.24 -4.95; H 1.63 1.31 -3.81"}], "lowest_complexes_found": [{"what": "the reactants' complex", "enthalpy_over_the_free_reactants_at_298_K_kJ_mol": {"ωB97M-V": -49.2, "PW6B95-D3(BJ)": -56.2, "PBE0-D3(BJ)": -54.1, "r²SCAN-D4": -40.1, "range": "16.1 kJ/mol, 32% of their mean size", "signs": "agree"}, "entropy_at_298_K_J_mol_K": -167.4, "parting": ["Nb–I 2.66 Å, order 1.22", "Si–H 1.52 Å, order 0.59"], "forming": ["Nb–H 1.98 Å, order 0.22", "Si–I 3.83 Å, order 0.02"], "other_bonds_between_the_two": ["Nb–Si 3.48 Å, order 0.14"], "charge_on_the_first_reactants_atoms_e": -0.07}]}], "rates": {"°C": [100, 200, 300, 400], "log10_rate_constant_cm3_per_molecule_and_s": {"ωB97M-V": [-19.9, -19.1, -18.5, -18.0], "PW6B95-D3(BJ)": [-19.8, -18.9, -18.3, -17.9], "PBE0-D3(BJ)": [-19.2, -18.5, -18.0, -17.6], "r²SCAN-D4": [-22.1, -20.8, -19.9, -19.2], "range": [2.9, 2.3, 1.9, 1.6]}, "ωB97M-V_log10_chance_per_collision": [-10.4, -9.5, -9.0, -8.6], "ωB97M-V_limited_at_300_°C_by": "a saddle", "ωB97M-V_tunnelling_factor_at_the_highest_saddle": [1.0, 1.0, 1.0, 1.0]}, "run_times": ["search over shapes, conformers and spins, with the learned potential OrbMol-v2, 4 runs (6 to 14 atoms): 17 to 27 s each on 4 vCPUs (AMD EPYC, Intel Xeon).", "ωB97X-D3(BJ) relaxations and vibrations, and single points in four functionals, in PySCF, 3 runs (6 to 14 atoms): 281 to 2,190 s each on 8 vCPUs (AMD EPYC).", "ωB97X-D3(BJ) relaxations and vibrations, and single points in four functionals, in PySCF (14 atoms): 213 s on 4 vCPUs (AMD EPYC).", "search for a reaction's path, with the learned potential OrbMol-v2, 2 runs (20 atoms): 516 to 612 s each on 16 vCPUs (AMD EPYC).", "ωB97X-D3(BJ) saddle search and vibrations, and single points in four functionals, in PySCF (20 atoms): 5,963 s on 16 vCPUs (AMD EPYC).", "ωB97X-D3(BJ) relaxation of a complex, its vibrations, and single points in four functionals, in PySCF (20 atoms): 6,553 s on 16 vCPUs (AMD EPYC).", "CCSD(T) in a triple-zeta basis, and MP2 in that and a quadruple-zeta one, in PySCF (6 atoms): 2,899 s on 32 vCPUs (AMD EPYC).", "CCSD(T) in a triple-zeta basis, and MP2 in that and a quadruple-zeta one, in PySCF (14 atoms): 525 s on 8 vCPUs (Intel Xeon).", "CCSD(T) in a triple-zeta basis, and MP2 in that and a quadruple-zeta one, in PySCF, 2 runs (6 to 14 atoms): 568 to 1,899 s each on 16 vCPUs (AMD EPYC, Intel Xeon)."]}